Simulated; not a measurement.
{"formula": "SrAu4Al8Si", "space_group": "I4/mmm", "property": "Bader charges", "method": {"name": "r²SCAN, with Bader's analysis of the density", "program": "our DFT code", "known_error": "In our tests on over 100 crystals, our DFT code's and VASP's mean charges of an element differed by 0.01 e in the median, and by about 0.3 e at most, in perchlorates, where our DFT code's match a calculation with all the electrons."}, "notes": ["Sites are numbered by element in the order of the structure's list, and are given only where an element's atoms differ by 0.05 e or more.", "A Bader charge is not an oxidation state: in a salt it's usually smaller, and in an alloy it also counts how the atoms share the space.", "Our own script averages the atoms' charges, and gives any maximum of the density on a bond between two like atoms of a non-metal or metalloid to those atoms.", "Electrons between the atoms, as in an electride, count as an atom's unless the density has a maximum there.", "The values leave out spin–orbit coupling."], "structure": {"cell": {"a": 6.052, "c": 28.787}, "sites": [["Sr", "4d", 0, 0.5, 0.25], ["Au", "2a", 0, 0, 0], ["Au", "2b", 0, 0, 0.5], ["Au", "4e", 0, 0, 0.206], ["Au", "8g", 0, 0.5, 0.1035], ["Al", "16m", 0.2496, 0.2496, 0.1544], ["Al", "16m", 0.2493, 0.2493, 0.4482], ["Si", "4e", 0, 0, 0.2942]], "relaxed_in": "r²SCAN", "starting_structure": "a guess, made by putting other elements into another crystal's structure, and relaxing or resizing it with learned potentials"}, "values": {"mean_charges_e": {"Sr": 1.38, "Au": -3.45, "Al": 1.8, "Si": -1.96}, "charges_of_unlike_sites_e": {"Au1": -3.68, "Au2": -3.81, "Au3": -2.55, "Au4": -3.76, "Al1": 1.73, "Al2": 1.87}, "mean_basin_volumes_Å3": {"Sr": 18.0, "Au": 37.3, "Al": 8.3, "Si": 29.9}}, "ground_state": {"method": "r²SCAN", "program": "our DFT code", "energy_above_hull_meV_per_atom": 0, "magnetic_order": "none"}, "run_times": {"this_property": ["Our DFT code, r²SCAN single point with Bader charges (28 atoms, 243 k-points): 22 s on 16 vCPUs (AMD EPYC)."]}}